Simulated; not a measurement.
{"subject": "Diffusion of Ni along the Σ5 (310)[001] symmetric tilt boundary of Al (fcc)", "series": ["Solutes and the host's own atoms diffusing along the Σ5 (310)[001] symmetric tilt boundary of Al (fcc), in which the moving element changes", "Diffusion of Ni along grain boundaries of Al (fcc), in which the boundary changes", "Diffusion of Ni along the Σ5 (310)[001] symmetric tilt boundary of metals, in which the host changes"], "method": "Plane-wave PAW r²SCAN, at a cutoff of 480 eV, with no spin–orbit coupling, zero-point energy, tunnelling or entropy. The periodic cell has 176 sites and one defect, 10.2 Å from its images. Its size is fixed, as are the atoms at its second boundary, 14.3 Å away. The perfect crystal's cell has 108 sites, and meshes that are about as dense. A learned potential proposed the defect's forms and the hops between them, some of several atoms at once, within about 4.5 Å of the boundary. An optimiser of ours then relaxed on r²SCAN's forces the forms that might be lowest, and the forms and saddles of the lowest routes, aiming at 0.03 eV/Å, on 4 k-points and with a Gaussian smearing of 0.25 eV. It passed by those of the host's hops that the potential, corrected by the case's DFT results, put about 0.3 eV or more under their route's top. Each relaxed hop was traced from end to end, in steps that move no atom by more than about 1 Å, so a short one may have no points but its ends and its top. No frequencies were calculated. Each energy is a single point on 19 k-points, with a search for lower electronic states, extrapolated from a smearing of 0.15 eV. There the program solves a few k-points and interpolates to the rest, and the search's trials take a coarser mesh. The other methods are such single points on r²SCAN's deciding structures, on 19 k-points, scaled to their own volume of Al: PBEsol (360 eV, lengths × 1.0048) and RPBE (360 eV, lengths × 1.0177). Lengths, charges and moments are r²SCAN's. A route is a chain of hops that carries Ni on without end, at least partly along the named direction, and its migration barrier is its highest point over that defect's lowest form. A guest and its vacancy or extra atom travel together, within about half the cell's width, so routes on which they part are left out. Each activation energy counts from the lowest state in its own cell, so where the boundary binds the mover it can have a higher one than the crystal and still carry more. An activation energy adds the cost of forming that defect from the lowest state of Ni in the same cell, with the host's atoms taken from or given to the perfect crystal.", "known_errors": "In random cases without a gap, a second search, twice as hard and on another potential, changed the easiest direction's value by 0.03 eV on average (2% of the mean value), and by over 0.1 eV in 4 of 32, and the other direction's by 0.02 eV on average (1% of the mean value), and by over 0.1 eV in 3 of 32. In tests, mostly of metals' grain boundaries, a new search in a cell of about twice the area changed the easiest direction's value by 0.15 eV on average (8% of the mean value), and by over 0.1 eV in 7 of 12, and the other direction's by 0.13 eV on average (6% of the mean value), and by over 0.1 eV in 3 of 11. One ordered boundary or interface at 0 K isn't a real one, which is more disordered and has many routes.", "lab_check": "This sort missed its lab check, of activation energies in metals. Differences between guests in one metal were off by 0.41 eV, or 148% of their measured size. Differences between metals' self-diffusion were off by 0.50 eV, or 54% of their measured size. Most guests' measurements are of the triple product, which includes segregation, and were compared with the route's top over the guest in the perfect crystal. The median of three of our higher-energy boundaries stood for a polycrystal. Each was taken in its easiest direction, though a real polycrystal needs the harder ones too.", "clean_boundary": {"method": "r²SCAN", "crystal": "fcc", "sigma": 5, "disorientation_deg": 36.87, "energy_J_m2": 0.631, "excess_volume_A": 0.43, "work_of_separation_J_m2": 1.7, "roomiest_hole_radius_A": 2.3, "roomiest_hole_radius_in_the_bulk_A": 2.0, "repeat_in_coincidence_cells": 1, "found_by": "A search of 11,416 trials on interatomic potentials, ranked by the learned PET-MAD, varied the grains' slide, the boundary's number of atoms and its repeat, at the crystal's composition. r²SCAN relaxed the lowest candidates, and this is the lowest of those that ended soundly, or the simplest that ties with it."}, "in_the_perfect_crystal": [{"defect": "Ni on a site", "searched": {"PET-MAD": {"starts": 5, "forms": 1}, "r²SCAN": {"forms": 1}}, "forms": [{"form": "A", "Ni": {"neighbours_A": {"Al": [2.74, 2.75, 2.75, 2.75, 2.75, 2.75, 2.75, 2.75, 2.76, 2.76, 2.76, 2.76]}, "next_atom_beyond_those_A": 4.0, "Voronoi_volume_A3": 14.7, "from_the_nearest_Al_site_A": 0.01, "moment_muB": -0.0}, "over_the_lowest_form_eV": {"r²SCAN": 0.0}}], "lowest_form_over_the_lowest_state_of_Ni_here_eV": {"r²SCAN": 0.0, "PBEsol": 0.0, "RPBE": 0.0}}, {"defect": "Ni in place of Al, with one Al vacancy", "searched": {"PET-MAD": {"starts": 20, "forms": 4, "paths": 6}, "r²SCAN": {"forms": 4, "paths": 1}}, "forms": [{"form": "A", "Ni": {"neighbours_A": {"Al": [2.61, 2.66, 2.66, 2.67, 2.68, 2.74, 2.75, 2.75, 2.75, 2.76, 2.78]}, "next_atom_beyond_those_A": 3.9, "Voronoi_volume_A3": 14.9, "from_the_nearest_Al_site_A": 0.16, "moment_muB": -0.0}, "emptiest_Al_site_before_it_was_emptied": {"neighbours_A": {"Al": [2.82, 2.82, 2.82, 2.82, 2.82, 2.82, 2.82, 2.82, 2.82, 2.82, 2.82, 2.82]}, "next_atom_beyond_those_A": 3.99, "Voronoi_volume_A3": 15.9}, "nearest_atom_to_that_site_now_A": 2.67, "Ni_to_that_A": 2.98, "over_the_lowest_form_eV": {"r²SCAN": 0.0}}, {"form": "B", "Ni": {"neighbours_A": {"Al": [2.72, 2.72, 2.73, 2.73, 2.73, 2.75, 2.76, 2.77, 2.77, 2.78, 2.78, 2.81]}, "next_atom_beyond_those_A": 3.97, "Voronoi_volume_A3": 14.8, "from_the_nearest_Al_site_A": 0.05, "moment_muB": 0.0}, "emptiest_Al_site_before_it_was_emptied": {"neighbours_A": {"Al": [2.82, 2.82, 2.82, 2.82, 2.82, 2.82, 2.82, 2.82, 2.82, 2.82, 2.82, 2.82]}, "next_atom_beyond_those_A": 3.99, "Voronoi_volume_A3": 15.9}, "nearest_atom_to_that_site_now_A": 2.78, "Ni_to_that_A": 5.6, "over_the_lowest_form_eV": {"r²SCAN": 0.02}}], "lowest_form_over_the_lowest_state_of_Ni_here_eV": {"r²SCAN": 0.74, "PBEsol": 0.74, "RPBE": 0.63}, "main_hops": [{"hop": 1, "between_forms": ["A", "A"], "atoms_that_move_A": [["Ni", 3.14]], "Ni_at_the_top": {"neighbours_A": {"Al": [2.32, 2.32, 2.5, 2.5, 2.56, 2.56]}, "next_atom_beyond_those_A": 3.52, "Voronoi_volume_A3": 17.4, "moment_muB": 0.0}, "top_over_its_two_ends_eV": {"r²SCAN": [1.01, 1.01]}, "top_over_the_lowest_form_eV": {"r²SCAN": 1.01}}], "lowest_route_in_any_direction": {"hops_in_a_repeat": 4, "repeat_A": 2.83, "highest_hop": 1, "migration_barrier_eV": {"r²SCAN": 1.01, "PBEsol": 0.89, "RPBE": 0.81}}}, {"defect": "Ni as an interstitial, or on a site beside an interstitial Al atom", "searched": {"PET-MAD": {"starts": 39, "forms": 8, "paths": 23}, "r²SCAN": {"forms": 1, "paths": 1}}, "forms": [{"form": "A", "Ni": {"neighbours_A": {"Al": [2.25, 2.25, 2.25, 2.25, 2.26, 2.26]}, "next_atom_beyond_those_A": 3.46, "Voronoi_volume_A3": 11.4, "from_the_nearest_Al_site_A": 1.98, "moment_muB": 0.0}, "over_the_lowest_form_eV": {"r²SCAN": 0.0}}], "lowest_form_over_the_lowest_state_of_Ni_here_eV": {"r²SCAN": 1.17, "PBEsol": 0.83, "RPBE": 0.89}, "main_hops": [{"hop": 1, "between_forms": ["A", "A"], "atoms_that_move_A": [["Ni", 2.81]], "Ni_at_the_top": {"neighbours_A": {"Al": [2.14, 2.14, 2.43, 2.43, 2.43, 2.43]}, "next_atom_beyond_those_A": 3.04, "Voronoi_volume_A3": 12.0, "moment_muB": 0.0}, "top_over_its_two_ends_eV": {"r²SCAN": [1.09, 1.09]}, "top_over_the_lowest_form_eV": {"r²SCAN": 1.09}}], "lowest_route_in_any_direction": {"hops_in_a_repeat": 1, "repeat_A": 2.83, "highest_hop": 1, "migration_barrier_eV": {"r²SCAN": 1.09, "PBEsol": 1.0, "RPBE": 0.93}}}], "at_the_boundary": [{"defect": "Ni on a site", "searched": {"PET-MAD": {"starts": 24, "forms": 8}, "r²SCAN": {"forms": 1}}, "forms": [{"form": "A", "Ni": {"height_A": 0.0, "neighbours_A": {"Al": [2.58, 2.58, 2.58, 2.58, 2.62, 2.62, 2.63, 2.64, 2.71, 2.71]}, "next_atom_beyond_those_A": 3.85, "Voronoi_volume_A3": 13.7, "from_the_nearest_Al_site_A": 0.1, "moment_muB": 0.0}, "over_the_lowest_form_eV": {"r²SCAN": 0.0}}], "lowest_form_over_the_lowest_state_of_Ni_here_eV": {"r²SCAN": 0.4, "PBEsol": 0.46, "RPBE": 0.37}}, {"defect": "Ni in place of Al, with one Al vacancy", "searched": {"PET-MAD": {"starts": 175, "forms": 194, "paths": 391}, "r²SCAN": {"forms": 13, "paths": 9, "further_tops_looked_at": 16}}, "forms": [{"form": "A", "Ni": {"height_A": 0.08, "neighbours_A": {"Al": [2.49, 2.49, 2.51, 2.52, 2.53, 2.53, 2.54, 2.61, 2.61]}, "next_atom_beyond_those_A": 3.73, "Voronoi_volume_A3": 12.9, "from_the_nearest_Al_site_A": 0.13, "moment_muB": 0.0}, "emptiest_Al_site_before_it_was_emptied": {"height_A": 1.29, "neighbours_A": {"Al": [2.57, 2.71, 2.73, 2.73, 2.77, 2.79, 2.83, 2.83, 2.97, 2.97]}, "next_atom_beyond_those_A": 3.87, "Voronoi_volume_A3": 16.9}, "nearest_atom_to_that_site_now_A": 2.01, "Ni_to_that_A": 2.92, "over_the_lowest_form_eV": {"r²SCAN": 0.0}}, {"form": "B", "Ni": {"height_A": 1.44, "neighbours_A": {"Al": [2.41, 2.45, 2.49, 2.5, 2.51, 2.51, 2.54, 2.66, 2.66]}, "next_atom_beyond_those_A": 3.65, "Voronoi_volume_A3": 12.6, "from_the_nearest_Al_site_A": 0.26, "moment_muB": 0.0}, "emptiest_Al_site_before_it_was_emptied": {"height_A": 0.0, "neighbours_A": {"Al": [2.73, 2.73, 2.74, 2.74, 2.74, 2.74, 2.79, 2.79, 2.87, 2.87]}, "next_atom_beyond_those_A": 3.9, "Voronoi_volume_A3": 16.3}, "nearest_atom_to_that_site_now_A": 2.12, "Ni_to_that_A": 3.05, "over_the_lowest_form_eV": {"r²SCAN": 0.11}}, {"form": "C", "Ni": {"height_A": 1.4, "neighbours_A": {"Al": [2.47, 2.52, 2.57, 2.59, 2.59, 2.66, 2.68, 2.71, 2.77, 2.88]}, "next_atom_beyond_those_A": 3.76, "Voronoi_volume_A3": 14.2, "from_the_nearest_Al_site_A": 0.14, "moment_muB": 0.0}, "emptiest_Al_site_before_it_was_emptied": {"height_A": 1.29, "neighbours_A": {"Al": [2.57, 2.71, 2.73, 2.73, 2.77, 2.79, 2.83, 2.83, 2.97, 2.97]}, "next_atom_beyond_those_A": 3.87, "Voronoi_volume_A3": 16.9}, "nearest_atom_to_that_site_now_A": 2.22, "Ni_to_that_A": 4.85, "over_the_lowest_form_eV": {"r²SCAN": 0.38}}, {"form": "D", "Ni": {"height_A": 0.04, "neighbours_A": {"Al": [2.38, 2.4, 2.44, 2.44, 2.45, 2.59, 2.59, 2.86, 3.0]}, "next_atom_beyond_those_A": 4.03, "Voronoi_volume_A3": 14.0, "from_the_nearest_Al_site_A": 2.24, "moment_muB": 0.0}, "emptiest_Al_site_before_it_was_emptied": {"height_A": 1.29, "neighbours_A": {"Al": [2.57, 2.71, 2.73, 2.73, 2.77, 2.79, 2.83, 2.83, 2.97, 2.97]}, "next_atom_beyond_those_A": 3.87, "Voronoi_volume_A3": 16.9}, "nearest_atom_to_that_site_now_A": 2.19, "Ni_to_that_A": 2.41, "over_the_lowest_form_eV": {"r²SCAN": 0.53}}], "lowest_form_over_the_lowest_state_of_Ni_here_eV": {"r²SCAN": 0.72, "PBEsol": 0.72, "RPBE": 0.63}, "main_hops": [{"hop": 1, "between_forms": ["C", "D"], "atoms_that_move_A": [["Ni", 2.49]], "Ni_at_the_top": {"height_A": 1.06, "neighbours_A": {"Al": [2.38, 2.39, 2.42, 2.47, 2.59, 2.61, 2.8, 2.83]}, "next_atom_beyond_those_A": 3.44, "Voronoi_volume_A3": 14.8, "moment_muB": -0.0}, "top_over_its_two_ends_eV": {"r²SCAN": [0.59, 0.44]}, "top_over_the_lowest_form_eV": {"r²SCAN": 0.97}}, {"hop": 2, "between_forms": ["A", "B"], "atoms_that_move_A": [["Ni", 3.1], ["Al", 1.66]], "Ni_at_the_top": {"height_A": 0.95, "neighbours_A": {"Al": [2.34, 2.34, 2.42, 2.53, 2.54, 2.56, 2.63]}, "next_atom_beyond_those_A": 3.36, "Voronoi_volume_A3": 15.0, "moment_muB": -0.0}, "top_over_its_two_ends_eV": {"r²SCAN": [1.27, 1.15]}, "top_over_the_lowest_form_eV": {"r²SCAN": 1.27}}], "lowest_route_along_[001]": {"hops_in_a_repeat": 8, "repeat_A": {"[001]": 3.99, "[1-30]": 0.0}, "highest_hop": 1, "migration_barrier_eV": {"r²SCAN": 0.97, "PBEsol": 0.98, "RPBE": 0.85}}, "lowest_route_along_[1-30]": {"hops_in_a_repeat": 9, "repeat_A": {"[001]": 0.0, "[1-30]": 6.32}, "highest_hop": 2, "migration_barrier_eV": {"r²SCAN": 1.27, "PBEsol": 1.14, "RPBE": 1.02}}}, {"defect": "Ni as an interstitial, or on a site beside an interstitial Al atom", "searched": {"PET-MAD": {"starts": 133, "forms": 52, "paths": 437}, "r²SCAN": {"forms": 13, "paths": 13, "further_tops_looked_at": 15}}, "forms": [{"form": "A", "Ni": {"height_A": 0.0, "neighbours_A": {"Al": [2.39, 2.39, 2.48, 2.48, 2.48, 2.48, 2.49, 2.62, 2.62]}, "next_atom_beyond_those_A": 3.33, "Voronoi_volume_A3": 12.2, "from_the_nearest_Al_site_A": 2.22, "moment_muB": 0.0}, "over_the_lowest_form_eV": {"r²SCAN": 0.0}}, {"form": "B", "Ni": {"height_A": 1.42, "neighbours_A": {"Al": [2.3, 2.4, 2.41, 2.41, 2.41, 2.64, 2.64, 2.67, 2.67]}, "next_atom_beyond_those_A": 3.12, "Voronoi_volume_A3": 12.2, "from_the_nearest_Al_site_A": 1.49, "moment_muB": 0.0}, "over_the_lowest_form_eV": {"r²SCAN": 0.37}}, {"form": "C", "Ni": {"height_A": 1.48, "neighbours_A": {"Al": [2.43, 2.51, 2.52, 2.54, 2.57, 2.6, 2.6, 2.68, 2.84, 2.99]}, "next_atom_beyond_those_A": 3.74, "Voronoi_volume_A3": 13.8, "from_the_nearest_Al_site_A": 0.31, "moment_muB": 0.0}, "Al_atom_farthest_off_a_site": {"height_A": 0.22, "neighbours_A": {"Ni": [2.43], "Al": [2.59, 2.59, 2.62, 2.63, 2.66, 2.68, 2.81, 2.82, 3.03]}, "next_atom_beyond_those_A": 3.33, "Voronoi_volume_A3": 14.6, "from_the_nearest_Al_site_A": 2.06}, "Ni_to_that_A": 2.43, "host_atoms_well_off_their_sites": 1, "over_the_lowest_form_eV": {"r²SCAN": 0.84}}, {"form": "D", "Ni": {"height_A": 3.38, "neighbours_A": {"Al": [2.5, 2.52, 2.55, 2.61, 2.65, 2.65, 2.67, 2.72, 2.72, 2.95, 3.05]}, "next_atom_beyond_those_A": 3.74, "Voronoi_volume_A3": 14.1, "from_the_nearest_Al_site_A": 0.36, "moment_muB": 0.0}, "Al_atom_farthest_off_a_site": {"height_A": 0.33, "neighbours_A": {"Al": [2.56, 2.6, 2.61, 2.65, 2.71, 2.76, 2.76, 2.78, 2.78, 3.0]}, "next_atom_beyond_those_A": 3.54, "Voronoi_volume_A3": 15.2, "from_the_nearest_Al_site_A": 2.1}, "Ni_to_that_A": 5.0, "host_atoms_well_off_their_sites": 1, "over_the_lowest_form_eV": {"r²SCAN": 1.12}}, {"form": "E", "Ni": {"height_A": 1.45, "neighbours_A": {"Al": [2.3, 2.35, 2.36, 2.38, 2.43, 2.56, 2.68, 2.71, 2.96]}, "next_atom_beyond_those_A": 4.01, "Voronoi_volume_A3": 13.0, "from_the_nearest_Al_site_A": 1.53, "moment_muB": 0.0}, "Al_atom_farthest_off_a_site": {"height_A": 0.28, "neighbours_A": {"Al": [2.54, 2.58, 2.59, 2.64, 2.71, 2.73, 2.74, 2.8, 2.83]}, "next_atom_beyond_those_A": 3.3, "Voronoi_volume_A3": 15.2, "from_the_nearest_Al_site_A": 2.09}, "Ni_to_that_A": 4.71, "host_atoms_well_off_their_sites": 1, "over_the_lowest_form_eV": {"r²SCAN": 1.3}}], "lowest_form_over_the_lowest_state_of_Ni_here_eV": {"r²SCAN": 0.0, "PBEsol": 0.0, "RPBE": 0.0}, "main_hops": [{"hop": 1, "between_forms": ["C", "C"], "atoms_that_move_A": [["Al", 2.1], ["Al", 2.1], ["Al", 1.05], ["Al", 1.05]], "Al_at_the_top": {"height_A": 0.15, "neighbours_A": {"Ni": [2.39], "Al": [2.55, 2.63, 2.76, 2.77, 2.8, 2.81, 2.89, 2.96, 3.07]}, "next_atom_beyond_those_A": 3.26, "Voronoi_volume_A3": 16.2, "moment_muB": 0.0}, "top_over_its_two_ends_eV": {"r²SCAN": [0.12, 0.12]}, "top_over_the_lowest_form_eV": {"r²SCAN": 0.95}}, {"hop": 2, "between_forms": ["C", "A"], "atoms_that_move_A": [["Ni", 2.4], ["Al", 2.21]], "Ni_at_the_top": {"height_A": 0.88, "neighbours_A": {"Al": [2.39, 2.41, 2.42, 2.43, 2.46, 2.63, 2.65, 2.83]}, "next_atom_beyond_those_A": 3.29, "Voronoi_volume_A3": 13.9, "moment_muB": 0.0}, "top_over_its_two_ends_eV": {"r²SCAN": [0.17, 1.01]}, "top_over_the_lowest_form_eV": {"r²SCAN": 1.01}}, {"hop": 3, "between_forms": ["E", "D"], "atoms_that_move_A": [["Ni", 2.6]], "Ni_at_the_top": {"height_A": 2.76, "neighbours_A": {"Al": [2.37, 2.39, 2.42, 2.43, 2.52, 2.66, 2.73, 2.76, 2.99]}, "next_atom_beyond_those_A": 3.55, "Voronoi_volume_A3": 14.0, "moment_muB": 0.0}, "top_over_its_two_ends_eV": {"r²SCAN": [0.28, 0.46]}, "top_over_the_lowest_form_eV": {"r²SCAN": 1.58}}, {"hop": 4, "between_forms": ["one that isn't listed", "D"], "atoms_that_move_A": [["Al", 2.36], ["Al", 2.31], ["Ni", 0.98]], "Ni_at_the_top": {"height_A": 3.47, "neighbours_A": {"Al": [2.35, 2.44, 2.46, 2.47, 2.62, 2.7, 2.78, 2.79, 2.82, 2.82]}, "next_atom_beyond_those_A": 3.46, "Voronoi_volume_A3": 13.6, "moment_muB": 0.0}, "top_over_the_lowest_form_eV": {"r²SCAN": 1.6}}, {"hop": 5, "between_forms": ["B", "E"], "atoms_that_move_A": [["Al", 2.37], ["Al", 2.33]], "Al_at_the_top": {"height_A": 2.09, "neighbours_A": {"Ni": [2.34], "Al": [2.62, 2.62, 2.63, 2.73, 2.74]}, "next_atom_beyond_those_A": 3.17, "Voronoi_volume_A3": 18.2, "moment_muB": 0.0}, "top_over_its_two_ends_eV": {"r²SCAN": [1.26, 0.32]}, "top_over_the_lowest_form_eV": {"r²SCAN": 1.62}}], "lowest_route_along_[001]": {"hops_in_a_repeat": 3, "repeat_A": {"[001]": 4.0, "[1-30]": 0.0}, "highest_hop": 2, "migration_barrier_eV": {"r²SCAN": 1.01, "PBEsol": 0.92, "RPBE": 0.81}}, "lowest_route_along_[1-30]": {"hops_in_a_repeat": 8, "repeat_A": {"[001]": 0.0, "[1-30]": 6.32}, "highest_hop": 5, "migration_barrier_eV": {"r²SCAN": 1.62, "PBEsol": 1.5, "RPBE": 1.34}}}], "result": {"in the perfect crystal": {"carried_in_r²SCAN_by": "Ni in place of Al, with one Al vacancy", "activation_energy_eV": {"r²SCAN": 1.75, "PBEsol": 1.63, "RPBE": 1.44}}, "along [001]": {"carried_in_r²SCAN_by": "Ni as an interstitial, or on a site beside an interstitial Al atom", "activation_energy_eV": {"r²SCAN": 1.01, "PBEsol": 0.92, "RPBE": 0.81}}, "along [1-30]": {"carried_in_r²SCAN_by": "Ni as an interstitial, or on a site beside an interstitial Al atom", "activation_energy_eV": {"r²SCAN": 1.62, "PBEsol": 1.5, "RPBE": 1.34}}, "segregation_energy_eV_negative_if_bound": {"r²SCAN": -0.92, "PBEsol": -0.95, "RPBE": -0.79}, "easiest_top_over_the_lowest_state_in_the_perfect_crystal_eV": {"r²SCAN": 0.09, "PBEsol": -0.03, "RPBE": 0.01}, "easiest_direction_less_the_perfect_crystal_eV": {"r²SCAN": -0.74, "PBEsol": -0.71, "RPBE": -0.63}, "agreement": "The methods agree on the sign. In r²SCAN, PBEsol and RPBE the activation energy is lower along the boundary. They span 0.11 eV, or 15% of the largest.", "with_the_segregation_energy_counted": {"about": "That difference plus the segregation energy is the change in the activation energy of the flux of Ni, while it's dilute and in equilibrium with the perfect crystal. A strongly bound one soon fills its sites, and then gains less.", "easiest_direction_less_the_perfect_crystal_eV": {"r²SCAN": -1.66, "PBEsol": -1.66, "RPBE": -1.43}, "agreement": "The methods agree on the sign. In r²SCAN, PBEsol and RPBE that flux has a lower activation energy along the boundary. They span 0.23 eV, or 14% of the largest."}, "log10_rates": {"about": "The common logarithm of (kT/h) exp(−E/kT), per second, with that activation energy as E. The prefactor is assumed, and entropies and correlation are left out, so it may be off by a few powers of ten.", "at_100_C": {"easiest direction": {"r²SCAN": -0.8, "PBEsol": 0.5, "RPBE": 2.0, "spread": 2.8}, "perfect crystal": {"r²SCAN": -10.7, "PBEsol": -9.1, "RPBE": -6.6, "spread": 4.1}}, "at_400_C": {"easiest direction": {"r²SCAN": 5.6, "PBEsol": 6.3, "RPBE": 7.1, "spread": 1.5}, "perfect crystal": {"r²SCAN": 0.0, "PBEsol": 0.9, "RPBE": 2.4, "spread": 2.4}}}}, "structures": {"of": "Ni as an interstitial, or on a site beside an interstitial Al atom, at the boundary, relaxed in r²SCAN", "cell_A": [[7.9893, 6.3161, 0.0], [-7.9893, 6.3161, 0.0], [0.0, 0.0, 28.652]], "boundary_at_z_A": 14.33, "symbols": "Al Al Al Al Al Al Al Al Al Al Al Al Al Al Al Al Al Al Al Al Al Al Al Al Al Al Al Al Al Al Al Al Al Al Al Al Al Al Al Al Al Al Al Al Al Al Al Al Al Al Al Al Al Al Al Al Al Al Al Al Al Al Al Al Al Al Al Al Al Al Al Al Al Al Al Al Al Al Al Al Al Al Al Al Al Al Al Al Al Al Al Al Al Al Al Al Al Al Al Al Al Al Al Al Al Al Al Al Al Al Al Al Al Al Al Al Al Al Al Al Al Al Al Al Al Al Al Al Al Al Al Al Al Al Al Al Al Al Al Al Al Al Al Al Al Al Al Al Al Al Al Al Al Al Al Al Al Al Al Al Al Al Al Al Al Al Al Al Al Al Al Al Al Al Al Al Ni", "lowest_form_A": [[-1.0, 7.19, 0.0], [-3.0, 9.24, 0.0], [-3.0, 11.72, 1.29], [-1.0, 9.78, 1.79], [-1.0, 9.78, 26.86], [-3.0, 11.72, 27.37], [3.0, 0.87, 0.0], [1.0, 2.93, 0.0], [1.0, 5.41, 1.29], [3.0, 3.46, 1.79], [3.0, 3.46, 26.86], [1.0, 5.41, 27.37], [3.0, 7.19, 0.0], [1.0, 9.24, 0.0], [1.0, 11.72, 1.29], [3.0, 9.78, 1.79], [3.0, 9.78, 26.86], [1.0, 11.72, 27.37], [6.99, 7.19, 0.0], [4.99, 9.24, 0.0], [4.99, 11.72, 1.29], [6.99, 9.78, 1.79], [6.99, 9.78, 26.86], [4.99, 11.72, 27.37], [-3.0, 7.89, 2.37], [-1.0, 12.34, 3.03], [-3.0, 10.41, 3.72], [-1.0, 8.53, 4.29], [-2.99, 6.64, 4.93], [-1.0, 11.06, 5.56], [-2.99, 9.16, 6.2], [-0.99, 7.26, 6.82], [-2.99, 11.69, 7.46], [-0.98, 9.79, 8.09], [-2.99, 7.88, 8.72], [-0.99, 12.31, 9.36], [-2.99, 10.45, 9.96], [-0.98, 8.52, 10.57], [-2.99, 6.59, 11.23], [-0.99, 11.07, 11.95], [-2.98, 9.19, 12.35], [-0.98, 7.2, 13.01], [-2.99, 11.89, 14.36], [-0.97, 7.22, 15.64], [-2.98, 9.2, 16.3], [-0.99, 11.08, 16.7], [-2.98, 6.59, 17.41], [-0.98, 8.53, 18.08], [-2.99, 10.45, 18.69], [-0.99, 12.32, 19.28], [-2.99, 7.89, 19.93], [-0.99, 9.79, 20.56], [-2.99, 11.69, 21.19], [-1.0, 7.26, 21.83], [-2.99, 9.16, 22.44], [-1.0, 11.06, 23.09], [-2.99, 6.64, 23.72], [-1.0, 8.53, 24.36], [-2.99, 10.41, 24.93], [-1.0, 12.34, 25.62], [-3.0, 7.89, 26.28], [1.0, 1.57, 2.38], [3.0, 6.02, 3.03], [1.0, 4.09, 3.72], [3.0, 2.21, 4.29], [1.0, 0.32, 4.94], [3.0, 4.74, 5.57], [1.0, 2.84, 6.2], [3.0, 0.94, 6.82], [1.0, 5.36, 7.48], [3.0, 3.47, 8.09], [1.0, 1.57, 8.73], [3.0, 6.0, 9.36], [1.02, 4.1, 10.03], [3.0, 2.21, 10.57], [1.0, 0.3, 11.26], [3.01, 4.75, 11.95], [1.05, 2.86, 12.58], [3.0, 0.89, 13.02], [1.0, 5.46, 14.34], [3.15, 3.39, 14.32], [2.99, 0.9, 15.64], [1.04, 2.87, 16.08], [3.01, 4.76, 16.7], [1.0, 0.3, 17.4], [2.99, 2.22, 18.08], [1.02, 4.1, 18.62], [3.0, 6.0, 19.29], [1.0, 1.57, 19.92], [3.0, 3.48, 20.56], [1.01, 5.37, 21.18], [3.0, 0.95, 21.83], [1.0, 2.85, 22.45], [3.0, 4.74, 23.08], [1.0, 0.32, 23.71], [3.0, 2.21, 24.36], [1.0, 4.09, 24.94], [3.0, 6.03, 25.62], [1.0, 1.57, 26.28], [1.0, 7.89, 2.38], [2.99, 12.34, 3.03], [1.0, 10.41, 3.72], [3.0, 8.53, 4.29], [1.0, 6.64, 4.94], [3.0, 11.06, 5.56], [1.0, 9.16, 6.2], [3.0, 7.26, 6.83], [1.0, 11.68, 7.48], [3.0, 9.78, 8.1], [1.01, 7.89, 8.72], [3.0, 12.3, 9.34], [1.0, 10.42, 10.03], [3.0, 8.54, 10.6], [1.02, 6.61, 11.26], [3.01, 11.06, 11.92], [0.97, 9.18, 12.57], [2.99, 7.24, 13.03], [1.02, 11.79, 14.33], [3.01, 9.73, 14.32], [2.99, 7.25, 15.62], [0.97, 9.19, 16.08], [3.01, 11.07, 16.72], [1.01, 6.62, 17.4], [2.99, 8.55, 18.05], [1.0, 10.42, 18.62], [3.0, 12.3, 19.3], [1.01, 7.89, 19.92], [3.0, 9.79, 20.55], [1.0, 11.68, 21.17], [3.0, 7.26, 21.82], [1.0, 9.16, 22.45], [3.0, 11.06, 23.08], [1.0, 6.64, 23.71], [3.0, 8.52, 24.36], [1.0, 10.41, 24.94], [3.0, 12.34, 25.62], [1.0, 7.89, 26.28], [4.99, 7.89, 2.37], [6.99, 12.34, 3.04], [5.0, 10.41, 3.72], [6.99, 8.53, 4.29], [5.0, 6.64, 4.93], [7.0, 11.06, 5.57], [5.0, 9.16, 6.21], [7.0, 7.26, 6.83], [5.0, 11.68, 7.46], [7.0, 9.78, 8.1], [5.0, 7.89, 8.74], [7.0, 12.3, 9.34], [5.0, 10.41, 10.0], [7.01, 8.54, 10.6], [5.0, 6.62, 11.29], [7.0, 11.06, 11.92], [5.0, 9.18, 12.53], [7.02, 7.24, 13.03], [5.01, 11.7, 14.39], [7.01, 9.72, 14.32], [7.02, 7.25, 15.62], [5.0, 9.18, 16.13], [7.0, 11.06, 16.72], [5.0, 6.62, 17.36], [7.01, 8.55, 18.05], [5.0, 10.42, 18.65], [7.0, 12.3, 19.3], [5.0, 7.89, 19.91], [7.0, 9.79, 20.55], [5.0, 11.68, 21.19], [6.99, 7.26, 21.82], [5.0, 9.16, 22.44], [6.99, 11.06, 23.08], [5.0, 6.64, 23.72], [6.99, 8.53, 24.36], [5.0, 10.41, 24.93], [6.99, 12.34, 25.62], [4.99, 7.89, 26.28], [-1.13, 9.7, 14.32], [-2.98, 7.86, 14.33]], "top_of_the_easiest_route_A": [[-1.0, 7.19, 0.0], [-3.0, 9.24, 0.0], [-3.0, 11.72, 1.29], [-1.0, 9.78, 1.79], [-1.0, 9.78, 26.86], [-3.0, 11.72, 27.37], [3.0, 0.87, 0.0], [1.0, 2.93, 0.0], [1.0, 5.41, 1.29], [3.0, 3.46, 1.79], [3.0, 3.46, 26.86], [1.0, 5.41, 27.37], [3.0, 7.19, 0.0], [1.0, 9.24, 0.0], [1.0, 11.72, 1.29], [3.0, 9.78, 1.79], [3.0, 9.78, 26.86], [1.0, 11.72, 27.37], [6.99, 7.19, 0.0], [4.99, 9.24, 0.0], [4.99, 11.72, 1.29], [6.99, 9.78, 1.79], [6.99, 9.78, 26.86], [4.99, 11.72, 27.37], [-2.99, 7.88, 2.37], [-0.99, 12.32, 3.04], [-2.98, 10.39, 3.72], [-0.98, 8.5, 4.29], [-2.97, 6.61, 4.94], [-0.97, 11.02, 5.57], [-2.97, 9.12, 6.2], [-0.96, 7.22, 6.82], [-2.96, 11.63, 7.47], [-0.96, 9.73, 8.09], [-2.96, 7.82, 8.72], [-0.95, 12.25, 9.36], [-2.97, 10.34, 10.02], [-0.95, 8.47, 10.56], [-2.89, 6.52, 11.22], [-0.97, 10.98, 11.88], [-2.92, 9.06, 12.54], [-0.88, 7.17, 13.0], [-0.95, 9.69, 14.3], [-1.12, 7.26, 15.58], [-2.93, 9.32, 16.2], [-0.99, 11.11, 16.73], [-3.01, 6.72, 17.45], [-0.97, 8.6, 18.07], [-3.02, 10.48, 18.66], [-1.05, 12.34, 19.33], [-3.02, 7.96, 19.91], [-1.01, 9.83, 20.55], [-3.03, 11.73, 21.19], [-1.02, 7.3, 21.81], [-3.02, 9.2, 22.45], [-1.01, 11.09, 23.08], [-3.01, 6.67, 23.71], [-1.01, 8.55, 24.36], [-3.01, 10.43, 24.93], [-1.0, 12.35, 25.62], [-3.0, 7.89, 26.28], [1.0, 1.56, 2.37], [3.0, 6.01, 3.04], [1.01, 4.07, 3.72], [3.01, 2.19, 4.29], [1.02, 0.29, 4.93], [3.02, 4.7, 5.57], [1.03, 2.8, 6.2], [3.03, 0.9, 6.82], [1.04, 5.31, 7.47], [3.04, 3.41, 8.1], [1.05, 1.51, 8.73], [3.05, 5.91, 9.37], [1.07, 4.01, 10.04], [3.06, 2.13, 10.62], [1.06, 0.22, 11.26], [3.06, 4.62, 12.02], [1.07, 2.72, 12.59], [3.17, 0.77, 13.0], [1.02, 5.42, 14.35], [3.08, 3.21, 14.43], [1.85, 0.9, 15.23], [0.91, 3.12, 16.2], [3.0, 4.81, 16.71], [0.91, 0.35, 17.58], [2.94, 2.24, 17.94], [0.97, 4.2, 18.68], [2.97, 6.06, 19.27], [0.98, 1.65, 19.96], [2.98, 3.51, 20.53], [0.98, 5.42, 21.19], [2.98, 0.99, 21.82], [0.98, 2.88, 22.45], [2.98, 4.78, 23.08], [0.99, 0.35, 23.71], [2.98, 2.23, 24.36], [0.99, 4.12, 24.94], [2.99, 6.04, 25.62], [0.99, 1.58, 26.28], [1.01, 7.88, 2.37], [3.0, 12.32, 3.04], [1.01, 10.39, 3.72], [3.02, 8.5, 4.29], [1.02, 6.6, 4.94], [3.02, 11.02, 5.57], [1.03, 9.12, 6.2], [3.03, 7.21, 6.83], [1.03, 11.64, 7.46], [3.04, 9.73, 8.09], [1.04, 7.82, 8.72], [3.05, 12.24, 9.35], [1.05, 10.35, 9.98], [3.05, 8.44, 10.57], [1.08, 6.5, 11.26], [3.08, 10.96, 11.86], [1.07, 9.05, 12.44], [3.05, 7.13, 13.04], [1.01, 11.49, 13.82], [3.03, 9.63, 14.28], [2.98, 7.26, 15.62], [1.02, 9.25, 16.12], [3.04, 11.38, 16.45], [0.95, 6.65, 17.34], [2.98, 8.61, 18.04], [1.01, 10.47, 18.62], [2.98, 12.37, 19.28], [0.99, 7.93, 19.91], [2.98, 9.84, 20.54], [0.98, 11.73, 21.18], [2.98, 7.3, 21.82], [0.98, 9.19, 22.44], [2.98, 11.1, 23.08], [0.99, 6.67, 23.72], [2.98, 8.55, 24.36], [0.99, 10.43, 24.93], [2.99, 12.36, 25.62], [0.99, 7.89, 26.28], [5.0, 7.88, 2.37], [7.0, 12.32, 3.04], [5.01, 10.39, 3.72], [7.01, 8.5, 4.29], [5.01, 6.61, 4.94], [7.02, 11.02, 5.57], [5.03, 9.12, 6.2], [7.03, 7.22, 6.82], [5.04, 11.63, 7.46], [7.04, 9.73, 8.1], [5.05, 7.82, 8.73], [7.06, 12.23, 9.35], [5.06, 10.34, 9.98], [7.06, 8.46, 10.6], [5.04, 6.52, 11.27], [7.07, 10.98, 11.93], [5.04, 9.08, 12.48], [7.0, 7.14, 13.05], [5.09, 11.62, 14.09], [7.0, 9.68, 14.31], [7.02, 7.28, 15.65], [4.97, 9.22, 16.13], [6.92, 11.13, 16.72], [4.98, 6.66, 17.39], [6.94, 8.61, 18.09], [4.93, 10.5, 18.6], [6.97, 12.36, 19.29], [4.97, 7.94, 19.92], [6.95, 9.85, 20.56], [4.97, 11.73, 21.17], [6.97, 7.31, 21.83], [4.97, 9.2, 22.44], [6.97, 11.1, 23.08], [4.98, 6.67, 23.72], [6.98, 8.55, 24.36], [4.99, 10.43, 24.93], [6.98, 12.36, 25.62], [4.99, 7.89, 26.28], [-2.98, 11.73, 14.43], [-3.73, 7.29, 15.21]]}, "run_times": ["search for forms and paths on the learned potential PET-MAD, 27 runs (107 to 177 atoms): 2 to 1,714 s each on 8 vCPUs (AMD EPYC, Intel Xeon).", "search for forms and paths on the learned potential PET-MAD, 2 runs (175 to 177 atoms): 4,077 to 5,228 s each on 16 vCPUs (AMD EPYC, Intel Xeon).", "r²SCAN relaxations of forms, paths and saddles in the DFT code, 65 runs (107 to 177 atoms): 90 to 3,094 s each on 8 vCPUs (AMD EPYC).", "r²SCAN single point, with a search for lower electronic states, in the DFT code, 18 runs (107 to 177 atoms): 16 to 40 s each on one H200.", "PBEsol stresses of the perfect crystal, for its lattice, in the DFT code (1 atoms): 4 s on 16 vCPUs (AMD EPYC).", "PBEsol single point, with a search for lower electronic states, in the DFT code, 12 runs (107 to 177 atoms): 12 to 25 s each on one H200.", "RPBE stresses of the perfect crystal, for its lattice, in the DFT code (1 atoms): 4 s on 16 vCPUs (AMD EPYC).", "RPBE single point, with a search for lower electronic states, in the DFT code, 11 runs (107 to 177 atoms): 12 to 25 s each on one H200.", "r²SCAN relaxations of forms, paths and saddles in the DFT code, in which at least one calculation stopped for want of memory, 3 runs: 1,275 to 2,563 s each on 8 vCPUs (AMD EPYC).", "r²SCAN relaxations of forms, paths and saddles in the DFT code, 3 runs (175 to 177 atoms): 316 to 1,130 s each on 16 vCPUs (AMD EPYC).", "r²SCAN single point, with a search for lower electronic states, in the DFT code, 5 runs (108 to 177 atoms): 22 to 33 s each on one H100.", "PBEsol single point, with a search for lower electronic states, in the DFT code, 3 runs (107 to 177 atoms): 13 to 19 s each on one H100.", "RPBE single point, with a search for lower electronic states, in the DFT code, 4 runs (107 to 177 atoms): 14 to 22 s each on one H100.", "r²SCAN single point, with a search for lower electronic states, in the DFT code (176 atoms): 193 s on 16 vCPUs (AMD EPYC).", "PBEsol single point, with a search for lower electronic states, in the DFT code (176 atoms): 132 s on 16 vCPUs (AMD EPYC).", "RPBE single point, with a search for lower electronic states, in the DFT code (176 atoms): 183 s on 16 vCPUs (AMD EPYC).", "r²SCAN single point, with a search for lower electronic states, in the DFT code (108 atoms): 136 s on 8 vCPUs (AMD EPYC).", "PBEsol single point, with a search for lower electronic states, in the DFT code (108 atoms): 45 s on 8 vCPUs (AMD EPYC).", "RPBE single point, with a search for lower electronic states, in the DFT code (108 atoms): 45 s on 8 vCPUs (AMD EPYC)."]}